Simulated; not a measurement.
{"material": "P2₁3 CoSi(100) on Fm-3m LiI(100)", "family": "metals on semiconductors and insulators", "design": {"substrate": "LiI", "film": "CoSi", "fit": 1}, "method": "One abrupt interface between two stoichiometric slabs in vacuum, at 0 K, with the film strained to the substrate. Indices are on the axes of each space group's standard setting. Each crystal was relaxed beforehand in r²SCAN+rVV10 in VASP. The learned potential PET-MAD ranked its faces and endings, and with D3 chose the arrangement, and but for magnetic metals and some other magnets set the film's thinning and inner displacements and each slab's far face, which DFT holds as they are. r²SCAN+rVV10 in our DFT code (PAW, 480 eV, dipole correction) relaxed up to 6 Å on each side of the interface, and the same atoms of each slab alone, for up to three pairs of endings. The values are those of the pair with the highest work of separation less the cost of its two cuts, which is the potential's less what the bare slabs gain in DFT. Band edges are those of the unstrained bulk crystals in HSE06, plus any spin–orbit shift from r²SCAN in VASP, lined up by the atoms' potentials in each slab's middle, and followed to the interface along any field there.", "check_against_measurements": {"summary": "The barriers were compared with published measurements on 249 pairs, whatever face was measured and with a pair's two barriers related by its measured gap, and were 0.45 eV off for electrons and 0.53 for holes (root mean square), with the largest misses on wide gaps. Their differences between two substrates under one metal beat predicting none, though for electrons only narrowly without the gaps of over 5 eV, but those between two metals on one substrate didn't: they were 0.44 eV off against 0.38, though 70% of those measured at 0.2 eV or more had the right sign. The works were compared with those of 62 pairs, mostly from liquid drops on ceramics or glass and then raised by 28% (the median by which the solid metals' calculated surface energies exceed their liquids' measured surface tensions), and were 0.76 J/m² too high on average, most of all on nitrides, SiC and diamond, and their differences were worse than predicting none (1.04 against 0.54 J/m²). The dipole is unchecked. Where two metals' barriers were calculated to differ by 0.65 eV or more, the measured difference was typically a third of that, so a ranking of metals is the calculation's, and may not hold in real contacts. The 25 electron barriers that were calculated at 0.6 eV or less, with 1.5 eV or more for holes, were 0.5 eV too low on average. About a fifth of the library was added after this comparison: most of its magnets, ordered alloys and semimetals, every crystal of over 24 atoms, and those with Pr, Nd or a noble gas. Eleven electron barriers with those metals, seven of them Cr's, were then 0.77 eV off, or 0.43 without Cr on BN, which was 2.2 eV too low. Three more were stopped unfinished.", "properties": {"electron barrier": {"bar": "missed, with an error in a change of substrate of 0.63 eV, against a bar of 0.40 and 1.31 for predicting no change", "least_change_taken_as_resolved": "0.65 eV"}, "hole barrier": {"bar": "missed, with an error in a change of substrate of 0.80 eV, against a bar of 0.40 and 1.71 for predicting no change", "least_change_taken_as_resolved": "0.8 eV"}}, "failed": {"a barrier's change between two metals on one substrate": "an error of 0.44 eV, against a bar of 0.40 and 0.38 for predicting no change", "work of separation": "an error in a change of 1.04 J/m², against a bar of 0.45 and 0.54 for predicting no change"}}, "known_limit": "Against measurements of liquid metals on crystals with a gap, this method's works of separation did worse than predicting no change. They are those of ideal, clean faces, and can be many times the measured ones, above all on diamond, SiC and nitrides. Our DFT code often warns that a k-mesh, which is shifted off Γ, lacks the crystal's symmetry. For 107 bulk crystals with that warning, the HSE06 gaps were within 0.1 eV of VASP's. Its effect on the slabs is untested.", "warnings": ["Nothing tests how far the two crystals would react in time, or whether this interface could be grown. Other faces, endings or oxygen contents can give very different values."], "substrate": {"formula": "LiI", "space_group": "Fm-3m", "lattice_lengths_A": [5.97, 5.97, 5.97], "face": "(100)", "cells_in_the_ending": 1, "outer_planes_before_relaxing": "LiI, LiI at 3.0 Å", "on_the_relaxed_bare_face": "each element's outermost atom lies at a depth of 0.0 Å for I and 0.3 Å for Li", "hse06_gap_eV": 4.96, "r2scan_rvv10_gap_without_spin_orbit_coupling_eV": 4.96, "spin_orbit_coupling_included": true, "bare_ionisation_energy_eV": 6.15, "bare_electron_affinity_eV": 1.19}, "film": {"formula": "CoSi", "space_group": "P2_13", "lattice_lengths_A": [4.376, 4.376, 4.376], "face": "(100)", "cells_in_the_ending": 1, "outer_planes_before_relaxing": "CoSi, CoSi at 0.9 Å, CoSi at 2.2 Å", "on_the_relaxed_bare_face": "each element's outermost atom lies at a depth of 0.0 Å for Si and 0.0 Å for Co", "note": "The lattice lengths are the unstrained crystal's, and the bare levels the strained film's.", "bare_work_function_eV": 4.62}, "fit": "1 cell of CoSi(100) on 1 of LiI(100), with [001] along [011], in 17.8 Å² and 38 atoms; the film is strained by −3.5% and −3.5% in the plane and +3.3% along its normal", "values": {"electron_barrier_eV": 2.04, "hole_barrier_eV": 2.93, "work_of_separation_J_per_m2": 0.71, "shortest_distance_across_A": 2.67, "interface_dipole_eV": 1.4}, "standard_errors": {}, "definitions": {"electron_barrier_eV": "The substrate's conduction edge less the Fermi level.", "hole_barrier_eV": "The Fermi level less the substrate's valence edge.", "work_of_separation_J_per_m2": "The energy to part the interface into two relaxed slabs, with the film still strained.", "shortest_distance_across_A": "The shortest distance between an atom of the substrate and one of the film.", "interface_dipole_eV": "How far joining raises the film's levels against the substrate's, from where a common vacuum level puts them."}, "search": ["the learned potential PET-MAD, with D3's dispersion, relaxed 32 placings, and has a work of separation of 0.82 J/m² for this one", "LiI ends, before relaxing and in one cell of its face, in LiI, LiI at 3.0 Å", "CoSi ends, before relaxing and in one cell of its face, in CoSi, CoSi at 0.9 Å, CoSi at 2.2 Å", "CoSi is chiral, and the search may have laid it in either hand"], "other_endings": [], "bonding": "shortest distance across 2.67 Å (Co–I, the film's atom first); contacts within 1.17 times their covalent radii and 0.7 Å of both atoms' shortest: Co–I 5.6 per nm² at 2.67 Å", "structure": {"cell_A": [[4.222, 0.0, 0.0], [0.0, 4.222, 0.0], [0.0, 0.0, 46.08]], "symbols": "Li I Li I Li I Li I Li I Li I Li I Co Si Si Co Co Si Si Co Co Si Si Co Co Si Si Co Co Si Si Co Co Si Si Co", "substrate_atoms": 14, "positions_from_the_learned_potential_A": [[0.01, 0.0, 7.03], [2.12, 2.11, 6.76], [2.12, 2.12, 9.69], [0.0, 4.22, 9.82], [0.0, 4.22, 12.74], [2.11, 2.11, 12.74], [2.11, 2.11, 15.72], [0.0, 0.0, 15.72], [0.0, 4.22, 18.71], [2.11, 2.11, 18.71], [2.12, 2.12, 21.53], [4.21, 0.0, 21.72], [4.15, 4.12, 24.58], [2.01, 2.09, 24.65], [0.54, 1.32, 39.25], [1.35, 3.43, 39.32], [2.64, 1.37, 38.61], [3.48, 3.45, 38.36], [1.41, 0.1, 37.07], [0.57, 2.16, 37.09], [3.49, 0.06, 36.24], [2.63, 2.21, 36.16], [0.52, 1.34, 34.87], [1.37, 3.49, 34.83], [2.67, 1.38, 34.0], [3.52, 3.44, 33.94], [1.42, 0.1, 32.63], [0.56, 2.17, 32.58], [3.49, 0.05, 31.75], [2.64, 2.21, 31.7], [0.52, 1.33, 30.41], [1.38, 3.48, 30.35], [2.67, 1.39, 29.49], [3.52, 3.43, 29.48], [1.39, 0.11, 28.23], [0.56, 2.19, 27.99], [3.5, 0.13, 27.34], [2.67, 2.26, 27.21]], "relaxed_positions_A": [[0.01, 0.0, 7.03], [2.12, 2.11, 6.76], [2.12, 2.12, 9.69], [0.0, 4.22, 9.82], [0.0, 4.22, 12.74], [2.11, 2.11, 12.74], [2.11, 2.11, 15.72], [0.0, 0.0, 15.72], [0.0, 4.22, 18.71], [2.11, 2.11, 18.71], [2.15, 2.12, 21.63], [4.23, 0.0, 21.67], [4.17, 4.09, 24.63], [2.02, 2.08, 24.62], [0.52, 1.31, 39.3], [1.33, 3.43, 39.38], [2.63, 1.36, 38.66], [3.47, 3.44, 38.42], [1.4, 0.09, 37.13], [0.55, 2.16, 37.15], [3.47, 0.06, 36.3], [2.62, 2.21, 36.22], [0.51, 1.33, 34.93], [1.36, 3.49, 34.89], [2.65, 1.37, 34.06], [3.51, 3.44, 34.0], [1.4, 0.09, 32.69], [0.55, 2.16, 32.63], [3.48, 0.05, 31.8], [2.63, 2.2, 31.74], [0.51, 1.34, 30.43], [1.36, 3.48, 30.38], [2.66, 1.39, 29.53], [3.51, 3.44, 29.48], [1.38, 0.12, 28.23], [0.57, 2.2, 28.0], [3.48, 0.15, 27.37], [2.67, 2.27, 27.21]], "largest_force_eV_per_A": 0.024}, "run_times": ["structure search with the learned potential PET-MAD and D3 (38 atoms): 83 s on 16 vCPUs (AMD EPYC).", "r²SCAN+rVV10 potentials and edges of a bulk crystal in our DFT code (2 atoms): 4 s on 16 vCPUs (AMD EPYC).", "HSE06 band edges of a bulk crystal in our DFT code (2 atoms): 6 s on 16 vCPUs (AMD EPYC).", "r²SCAN+rVV10 relaxation of a slab in our DFT code, 3 runs (14 to 38 atoms): 17 to 79 s each on 16 vCPUs (AMD EPYC, Intel Xeon).", "r²SCAN+rVV10 single point of a slab in our DFT code, 3 runs (14 to 38 atoms): 14 to 73 s each on 16 vCPUs (AMD EPYC, Intel Xeon)."]}